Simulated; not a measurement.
{"series": "Adsorption of NHx on hydroxylated monoclinic ZrO₂(001), with 7.5 bridging OH per nm²", "what_changes": "the number of H", "about": "These values are gathered from the members' own records, and the series may have further members that aren't given here. A pair of members is compared in the methods that have both. The methods disagree on it if two put it in opposite orders, each by more than any stated margin, and it's otherwise too close to tell if one is within that margin. Signs are counted likewise. A percentage is null where the mean size is within the margin. Agreement between methods doesn't show that they're right.", "quantities": [{"quantity": "adsorption energy, in eV", "methods_and_checks": ["Plane-wave PAW DFT, with one adsorbate in a periodic slab's cell. A learned potential proposed the poses, r²SCAN+rVV10 relaxed the best, and the other functionals took its lowest structure, which they relaxed again on metals and left as it was elsewhere, so another form may be lower in them. Each value is for the lowest structure found in which the adsorbate stays whole, counted from the clean slab and the free adsorbate, and is negative for binding. A member that reacted in every start, or in effect in its lowest structure, is missing. Reactions weren't searched for and no barrier was calculated, so a member with no remark on a lower product may be only metastable too. Members can also differ in their cell, as each one's coverage shows, and unlike surfaces in their slab's thickness and in how fully they're ended."], "members": [{"member": "N", "note": "0.9 per nm²; N bonded to the surface's Zr at 2.14 Å, hydrogen-bonded, with 1 Zr–O bond of the slab opened; its class is unchecked against measurements", "r²SCAN+rVV10": -1.64, "rev-vdW-DF2": -2.02, "RPBE-D3": -1.77, "HSE06-D3": -1.72, "ωB97M-V": -1.51}, {"member": "NH2", "note": "0.9 per nm²; N bonded to the surface's Zr at 2.31 Å, hydrogen-bonded; its class is unchecked against measurements", "r²SCAN+rVV10": -1.01, "rev-vdW-DF2": -1.01, "RPBE-D3": -0.83, "HSE06-D3": -0.9, "ωB97M-V": -0.89}, {"member": "NH3", "note": "0.9 per nm²; N bonded to the surface's Zr at 2.41 Å, hydrogen-bonded; its class is unchecked against measurements", "r²SCAN+rVV10": -1.11, "rev-vdW-DF2": -0.99, "RPBE-D3": -0.92, "HSE06-D3": -1.06, "ωB97M-V": -1.1}], "agreement": {"margin": 0.05, "all methods": {"on_each_member's_sign": {"agree": 3, "disagree": 0}, "on_each_pair's_order": {"agree": 2, "disagree": 0, "too_close_to_tell": 1}}, "rev-vdW-DF2 against r²SCAN+rVV10": {"on_each_member's_sign": {"agree": 3, "disagree": 0}, "on_each_pair's_order": {"agree": 2, "disagree": 0, "too_close_to_tell": 1}, "mean_difference": -0.0867, "mean_absolute_difference_as_percent_of_the_mean_size": 13.3, "mean_absolute_difference_in_changes_between_members_as_percent_of_their_mean_size": 79.4}, "RPBE-D3 against r²SCAN+rVV10": {"on_each_member's_sign": {"agree": 3, "disagree": 0}, "on_each_pair's_order": {"agree": 3, "disagree": 0}, "mean_difference": 0.08, "mean_absolute_difference_as_percent_of_the_mean_size": 13.3, "mean_absolute_difference_in_changes_between_members_as_percent_of_their_mean_size": 50.8}, "HSE06-D3 against r²SCAN+rVV10": {"on_each_member's_sign": {"agree": 3, "disagree": 0}, "on_each_pair's_order": {"agree": 3, "disagree": 0}, "mean_difference": 0.0267, "mean_absolute_difference_as_percent_of_the_mean_size": 6.4, "mean_absolute_difference_in_changes_between_members_as_percent_of_their_mean_size": 30.2}, "ωB97M-V against r²SCAN+rVV10": {"on_each_member's_sign": {"agree": 3, "disagree": 0}, "on_each_pair's_order": {"agree": 3, "disagree": 0}, "mean_difference": 0.0867, "mean_absolute_difference_as_percent_of_the_mean_size": 6.9, "mean_absolute_difference_in_changes_between_members_as_percent_of_their_mean_size": 19.0}}}]}